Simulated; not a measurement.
{"material": "R3m CsGeI₃(11-20) on Pnnm RuP₂(101)", "family": "junctions of semiconductors and insulators", "design": {"substrate": "RuP2", "film": "CsGeI3", "fit": 1}, "method": "One abrupt interface between two stoichiometric slabs in vacuum, at 0 K, with the film strained to the substrate. Indices are on the axes of each space group's standard setting. Each crystal was relaxed beforehand in r²SCAN+rVV10 in VASP. The learned potential PET-MAD ranked its faces and endings, and with D3 chose the arrangement, and but for magnetic metals and some other magnets set the film's thinning and inner displacements and each slab's far face, which DFT holds as they are. r²SCAN+rVV10 in our DFT code (PAW, 480 eV, dipole correction) relaxed up to 6 Å on each side of the interface, and the same atoms of each slab alone, for up to three pairs of endings. The values are those of the pair with the highest work of separation less the cost of its two cuts, which is the potential's less what the bare slabs gain in DFT. Band edges are those of the unstrained bulk crystals in HSE06, plus any spin–orbit shift from r²SCAN in VASP, lined up by the atoms' potentials in each slab's middle, and followed to the interface along any field there.", "check_against_measurements": {"summary": "The valence offsets were compared with published measurements on 103 pairs, whatever face was measured, and the conduction offsets on 40, many of them derived from measured gaps. They were 0.91 and 0.93 eV off (root mean square). Half of the valence offsets were within 0.38 eV, but 19 missed by over 1 eV, and the worst by 3.9 eV. Sorted afterwards, those with a face that is said to be made neutral by a partly filled plane, or with a warning of a field, did no better than predicting no change, and those with a gap of over 6 eV were about 1.2 eV off. The work and the dipole are unchecked. About a fifth of the library was added after this comparison: most of its magnets, ordered alloys and semimetals, every crystal of over 24 atoms, and those with Pr, Nd or a noble gas.", "properties": {"valence offset": {"bar": "missed, with a mean error in a change of 0.92 eV, against a bar of 0.35 and 1.76 for predicting no change", "least_change_taken_as_resolved": "0.95 eV"}, "conduction offset": {"bar": "missed, with a mean error in a change of 0.70 eV, against a bar of 0.35 and 1.42 for predicting no change", "least_change_taken_as_resolved": "0.95 eV"}}}, "warnings": ["Nothing tests how far the two crystals would react in time, or whether this interface could be grown. Other faces, endings or oxygen contents can give very different values."], "caution": "Some of these results are doubtful; see the notes after them.", "substrate": {"formula": "RuP2", "space_group": "Pnnm", "lattice_lengths_A": [5.105, 5.891, 2.889], "face": "(101)", "cells_in_the_ending": 1, "outer_planes_before_relaxing": "P₂, Ru₂ at 0.4 Å, P₂ at 0.8 Å, P₂ at 2.5 Å", "on_the_relaxed_bare_face": "each element's outermost atom lies at a depth of 0.0 Å for P and 0.4 Å for Ru", "hse06_gap_eV": 1.05, "r2scan_rvv10_gap_without_spin_orbit_coupling_eV": 0.61, "spin_orbit_coupling_included": true, "bare_ionisation_energy_eV": 5.52, "bare_electron_affinity_eV": 4.48}, "film": {"formula": "CsGeI3", "space_group": "R3m", "lattice_lengths_A": [8.339, 8.339, 10.515], "face": "(11-20)", "cells_in_the_ending": 1, "outer_planes_before_relaxing": "I, CsGeI at 2.1 Å (the cut goes through a plane of I₂, and leaves it partly filled, with I)", "on_the_relaxed_bare_face": "each element's outermost atom lies at a depth of 0.0 Å for I, 1.6 Å for Ge and 2.1 Å for Cs", "note": "The lattice lengths are the unstrained crystal's, and the bare levels the strained film's.", "hse06_gap_eV": 1.07, "r2scan_rvv10_gap_without_spin_orbit_coupling_eV": 0.84, "spin_orbit_coupling_included": true, "bare_ionisation_energy_eV": 5.17, "bare_electron_affinity_eV": 4.11}, "fit": "2 cells of CsGeI₃(11-20) on 3 of RuP₂(101), with [1-10-1] along [010], in 103.7 Å² and 222 atoms; the film is strained by +3.9% and −1.4% in the plane and −0.8% along its normal", "values": {"valence_offset_eV": 0.59, "conduction_offset_eV": 0.61, "work_of_separation_J_per_m2": 0.66, "shortest_distance_across_A": 2.42, "interface_dipole_eV": 0.24, "alignment": "staggered (type II), with the lower conduction edge in RuP₂ and the higher valence edge in CsGeI₃"}, "standard_errors": {}, "definitions": {"valence_offset_eV": "The film's valence edge less the substrate's.", "conduction_offset_eV": "The film's conduction edge less the substrate's.", "work_of_separation_J_per_m2": "The energy to part the interface into two relaxed slabs, with the film still strained.", "shortest_distance_across_A": "The shortest distance between an atom of the substrate and one of the film.", "interface_dipole_eV": "How far joining raises the film's levels against the substrate's, from where a common vacuum level puts them."}, "search": ["the learned potential PET-MAD, with D3's dispersion, relaxed 32 placings, and has a work of separation of 0.60 J/m² for this one", "RuP₂ ends, before relaxing and in one cell of its face, in P₂, Ru₂ at 0.4 Å, P₂ at 0.8 Å, P₂ at 2.5 Å", "CsGeI₃ ends, before relaxing and in one cell of its face, in I, CsGeI at 2.1 Å (the cut goes through a plane of I₂, and leaves it partly filled, with I)"], "other_endings": [], "bonding": "shortest distance across 2.42 Å (Ge–P, the film's atom first); contacts within 1.17 times their covalent radii and 0.7 Å of both atoms' shortest: Ge–P 1.9 per nm² at 2.42–2.62 Å, Ge–Ru 1.0 per nm² at 2.55 Å, I–Ru 3.9 per nm² at 2.77–2.81 Å, Cs–P 1.0 per nm² at 3.90 Å, Cs–Ru 1.0 per nm² at 4.17 Å", "structure": {"cell_A": [[0.0, 5.891, 0.0], [-17.596, 0.0, 0.0], [0.0, 0.0, 60.48]], "symbols": "P P Ru Ru P P P P Ru Ru P P P P Ru Ru P P P P Ru Ru P P P P Ru Ru P P P P Ru Ru P P P P Ru Ru P P P P Ru Ru P P P P Ru Ru P P P P Ru Ru P P P P Ru Ru P P P P Ru Ru P P P P Ru Ru P P P P Ru Ru P P P P Ru Ru P P P P Ru Ru P P P P Ru Ru P P P P Ru Ru P P P P Ru Ru P P P P Ru Ru P P P P Ru Ru P P P P Ru Ru P P P P Ru Ru P P P P Ru Ru P P P P Ru Ru P P P P Ru Ru P P P P Ru Ru P P I Cs Ge I I I Cs Ge I I I Cs Ge I I I Cs Ge I I I Cs Ge I I I Cs Ge I I I Cs Ge I I I Cs Ge I I I Cs Ge I I I Cs Ge I I I Cs Ge I I I Cs Ge I I", "substrate_atoms": 162, "positions_from_the_learned_potential_A": [[-6.91, 3.72, 6.59], [-9.84, 5.12, 6.59], [-6.13, 5.83, 7.0], [-9.07, 3.01, 7.0], [-11.26, 2.19, 7.11], [-8.33, 0.76, 7.1], [-8.34, 3.68, 9.0], [-11.27, 5.16, 9.0], [-7.62, 0.01, 9.42], [-10.56, 2.94, 9.42], [-6.89, 2.2, 9.8], [-9.82, 0.75, 9.8], [-9.78, 3.69, 11.5], [-6.85, 5.15, 11.5], [-9.06, 0.0, 11.9], [-6.13, 2.95, 11.9], [-8.34, 2.2, 12.31], [-11.27, 0.74, 12.31], [-11.2, 3.69, 14.01], [-8.27, 5.15, 14.01], [-10.48, 0.0, 14.42], [-7.55, 2.95, 14.42], [-9.76, 2.2, 14.82], [-6.83, 0.74, 14.82], [-6.76, 3.69, 16.52], [-9.69, 5.15, 16.52], [-6.04, 0.0, 16.93], [-8.97, 2.95, 16.93], [-11.18, 2.2, 17.34], [-8.25, 0.74, 17.34], [-8.18, 3.69, 19.04], [-11.12, 5.15, 19.04], [-7.46, 0.0, 19.45], [-10.39, 2.95, 19.45], [-6.74, 2.2, 19.85], [-9.67, 0.74, 19.85], [-9.61, 3.69, 21.55], [-6.67, 5.15, 21.55], [-8.89, 0.0, 21.96], [-5.95, 2.95, 21.96], [-8.16, 2.2, 22.37], [-11.1, 0.74, 22.37], [-11.06, 3.71, 24.04], [-8.11, 5.13, 24.05], [-10.34, 5.88, 24.45], [-7.39, 2.95, 24.46], [-9.64, 2.23, 24.88], [-6.68, 0.71, 24.93], [-6.53, 3.66, 26.61], [-9.46, 5.18, 26.54], [-11.64, 0.01, 26.92], [-8.73, 2.95, 26.94], [-10.9, 2.18, 27.11], [-7.98, 0.8, 27.1], [-1.04, 3.72, 6.59], [-3.98, 5.12, 6.59], [-0.27, 5.83, 7.0], [-3.2, 3.01, 7.0], [-5.4, 2.19, 7.11], [-2.46, 0.76, 7.1], [-2.48, 3.68, 9.0], [-5.41, 5.16, 9.0], [-1.76, 0.01, 9.42], [-4.69, 2.94, 9.42], [-1.02, 2.2, 9.8], [-3.95, 0.75, 9.8], [-3.91, 3.69, 11.5], [-0.98, 5.15, 11.5], [-3.19, 0.0, 11.9], [-0.26, 2.95, 11.9], [-2.47, 2.2, 12.31], [-5.41, 0.74, 12.31], [-5.34, 3.69, 14.01], [-2.4, 5.15, 14.01], [-4.62, 0.0, 14.42], [-1.68, 2.95, 14.42], [-3.9, 2.2, 14.82], [-0.96, 0.74, 14.82], [-0.89, 3.69, 16.52], [-3.83, 5.15, 16.52], [-0.17, 0.0, 16.93], [-3.11, 2.95, 16.93], [-5.32, 2.2, 17.34], [-2.39, 0.74, 17.34], [-2.32, 3.69, 19.04], [-5.25, 5.15, 19.04], [-1.6, 0.0, 19.45], [-4.53, 2.95, 19.45], [-0.88, 2.2, 19.85], [-3.81, 0.74, 19.85], [-3.74, 3.69, 21.55], [-0.81, 5.15, 21.55], [-3.02, 0.0, 21.96], [-0.09, 2.95, 21.96], [-2.3, 2.2, 22.37], [-5.23, 0.74, 22.37], [-5.18, 3.7, 24.05], [-2.25, 5.14, 24.06], [-4.46, 5.89, 24.46], [-1.5, 2.95, 24.44], [-3.74, 2.21, 24.87], [-0.79, 0.73, 24.91], [-0.75, 3.7, 26.62], [-3.63, 5.13, 26.72], [-5.83, 5.89, 26.97], [-2.92, 2.89, 26.84], [-5.05, 2.18, 27.27], [-2.16, 0.79, 27.16], [-12.78, 3.72, 6.59], [-15.71, 5.12, 6.59], [-12.0, 5.83, 7.0], [-14.93, 3.01, 7.0], [-17.13, 2.19, 7.11], [-14.2, 0.76, 7.1], [-14.21, 3.68, 9.0], [-17.14, 5.16, 9.0], [-13.49, 0.01, 9.42], [-16.42, 2.94, 9.42], [-12.75, 2.2, 9.8], [-15.68, 0.75, 9.8], [-15.64, 3.69, 11.5], [-12.71, 5.15, 11.5], [-14.92, 0.0, 11.9], [-11.99, 2.95, 11.9], [-14.2, 2.2, 12.31], [-17.14, 0.74, 12.31], [-17.07, 3.69, 14.01], [-14.14, 5.15, 14.01], [-16.35, 0.0, 14.42], [-13.41, 2.95, 14.42], [-15.63, 2.2, 14.82], [-12.69, 0.74, 14.82], [-12.63, 3.69, 16.52], [-15.56, 5.15, 16.52], [-11.9, 0.0, 16.93], [-14.84, 2.95, 16.93], [-17.05, 2.2, 17.34], [-14.12, 0.74, 17.34], [-14.05, 3.69, 19.04], [-16.98, 5.15, 19.04], [-13.33, 0.0, 19.45], [-16.26, 2.95, 19.45], [-12.61, 2.2, 19.85], [-15.54, 0.74, 19.85], [-15.47, 3.69, 21.55], [-12.54, 5.15, 21.55], [-14.75, 0.0, 21.96], [-11.82, 2.95, 21.96], [-14.03, 2.2, 22.37], [-16.96, 0.74, 22.37], [-16.91, 3.7, 24.07], [-13.99, 5.13, 24.05], [-16.19, 0.0, 24.46], [-13.25, 2.95, 24.45], [-15.45, 2.22, 24.89], [-12.56, 0.71, 24.9], [-12.42, 3.67, 26.6], [-15.37, 5.15, 26.63], [-17.59, 0.01, 26.93], [-14.6, 2.9, 26.88], [-16.88, 2.25, 27.41], [-13.84, 0.75, 27.14], [-2.38, 4.04, 53.89], [-0.96, 1.06, 51.76], [-4.57, 4.06, 52.28], [-13.91, 0.91, 52.21], [-3.2, 3.94, 49.89], [-16.34, 3.98, 50.06], [-13.99, 0.97, 47.92], [-0.5, 4.08, 47.92], [-0.86, 0.96, 47.92], [-16.25, 3.89, 45.88], [-3.04, 3.89, 45.82], [-0.79, 0.97, 43.78], [-4.9, 4.08, 43.79], [-14.06, 0.96, 43.78], [-3.05, 3.89, 41.75], [-16.24, 3.89, 41.68], [-13.99, 0.97, 39.65], [-0.5, 4.08, 39.65], [-0.86, 0.96, 39.65], [-16.25, 3.89, 37.61], [-3.04, 3.89, 37.55], [-0.79, 0.97, 35.51], [-4.9, 4.08, 35.52], [-14.06, 0.96, 35.51], [-2.99, 4.2, 33.48], [-16.25, 3.78, 33.39], [-14.09, 0.61, 31.92], [-16.97, 2.65, 29.78], [-0.22, 5.26, 29.7], [-14.35, 3.46, 29.64], [-11.18, 4.04, 53.89], [-9.76, 1.06, 51.76], [-13.37, 4.06, 52.28], [-5.11, 0.91, 52.21], [-12.0, 3.94, 49.89], [-7.54, 3.98, 50.06], [-5.19, 0.97, 47.92], [-9.29, 4.08, 47.92], [-9.66, 0.96, 47.92], [-7.45, 3.89, 45.88], [-11.84, 3.89, 45.82], [-9.59, 0.97, 43.78], [-13.69, 4.08, 43.79], [-5.26, 0.96, 43.78], [-11.85, 3.89, 41.75], [-7.44, 3.89, 41.68], [-5.19, 0.97, 39.65], [-9.29, 4.08, 39.65], [-9.66, 0.96, 39.65], [-7.45, 3.89, 37.61], [-11.84, 3.89, 37.55], [-9.59, 0.97, 35.51], [-13.69, 4.08, 35.52], [-5.26, 0.96, 35.51], [-11.74, 3.9, 33.52], [-8.43, 2.45, 31.51], [-3.64, 1.8, 30.72], [-8.62, 3.72, 29.21], [-10.9, 5.36, 29.63], [-6.11, 5.09, 29.67]], "relaxed_positions_A": [[-6.91, 3.72, 6.59], [-9.84, 5.12, 6.59], [-6.13, 5.83, 7.0], [-9.07, 3.01, 7.0], [-11.26, 2.19, 7.11], [-8.33, 0.76, 7.1], [-8.34, 3.68, 9.0], [-11.27, 5.16, 9.0], [-7.62, 0.01, 9.42], [-10.56, 2.94, 9.42], [-6.89, 2.2, 9.8], [-9.82, 0.75, 9.8], [-9.78, 3.69, 11.5], [-6.85, 5.15, 11.5], [-9.06, 0.0, 11.9], [-6.13, 2.95, 11.9], [-8.34, 2.2, 12.31], [-11.27, 0.74, 12.31], [-11.2, 3.69, 14.01], [-8.27, 5.15, 14.01], [-10.48, 0.0, 14.42], [-7.55, 2.95, 14.42], [-9.76, 2.2, 14.82], [-6.83, 0.74, 14.82], [-6.76, 3.69, 16.52], [-9.69, 5.15, 16.52], [-6.04, 0.0, 16.93], [-8.97, 2.95, 16.93], [-11.18, 2.2, 17.34], [-8.25, 0.74, 17.34], [-8.18, 3.69, 19.04], [-11.12, 5.15, 19.04], [-7.46, 0.0, 19.45], [-10.39, 2.95, 19.45], [-6.74, 2.2, 19.85], [-9.67, 0.74, 19.85], [-9.61, 3.69, 21.55], [-6.67, 5.15, 21.55], [-8.89, 0.0, 21.96], [-5.95, 2.95, 21.96], [-8.16, 2.2, 22.37], [-11.1, 0.74, 22.37], [-11.04, 3.69, 24.06], [-8.1, 5.14, 24.07], [-10.33, 5.89, 24.47], [-7.39, 2.93, 24.49], [-9.59, 2.2, 24.88], [-6.66, 0.73, 24.93], [-6.61, 3.68, 26.66], [-9.54, 5.16, 26.56], [-11.75, 0.06, 26.97], [-8.85, 2.95, 27.02], [-10.96, 2.19, 27.21], [-8.12, 0.69, 27.51], [-1.04, 3.72, 6.59], [-3.98, 5.12, 6.59], [-0.27, 5.83, 7.0], [-3.2, 3.01, 7.0], [-5.4, 2.19, 7.11], [-2.46, 0.76, 7.1], [-2.48, 3.68, 9.0], [-5.41, 5.16, 9.0], [-1.76, 0.01, 9.42], [-4.69, 2.94, 9.42], [-1.02, 2.2, 9.8], [-3.95, 0.75, 9.8], [-3.91, 3.69, 11.5], [-0.98, 5.15, 11.5], [-3.19, 0.0, 11.9], [-0.26, 2.95, 11.9], [-2.47, 2.2, 12.31], [-5.41, 0.74, 12.31], [-5.34, 3.69, 14.01], [-2.4, 5.15, 14.01], [-4.62, 0.0, 14.42], [-1.68, 2.95, 14.42], [-3.9, 2.2, 14.82], [-0.96, 0.74, 14.82], [-0.89, 3.69, 16.52], [-3.83, 5.15, 16.52], [-0.17, 0.0, 16.93], [-3.11, 2.95, 16.93], [-5.32, 2.2, 17.34], [-2.39, 0.74, 17.34], [-2.32, 3.69, 19.04], [-5.25, 5.15, 19.04], [-1.6, 0.0, 19.45], [-4.53, 2.95, 19.45], [-0.88, 2.2, 19.85], [-3.81, 0.74, 19.85], [-3.74, 3.69, 21.55], [-0.81, 5.15, 21.55], [-3.02, 0.0, 21.96], [-0.09, 2.95, 21.96], [-2.3, 2.2, 22.37], [-5.23, 0.74, 22.37], [-5.18, 3.69, 24.06], [-2.24, 5.14, 24.05], [-4.45, 5.88, 24.47], [-1.51, 2.96, 24.44], [-3.73, 2.2, 24.83], [-0.8, 0.75, 24.88], [-0.81, 3.68, 26.65], [-3.74, 5.1, 26.66], [-5.89, 5.9, 26.96], [-3.01, 2.86, 26.86], [-5.13, 2.19, 27.32], [-2.24, 0.79, 27.12], [-12.78, 3.72, 6.59], [-15.71, 5.12, 6.59], [-12.0, 5.83, 7.0], [-14.93, 3.01, 7.0], [-17.13, 2.19, 7.11], [-14.2, 0.76, 7.1], [-14.21, 3.68, 9.0], [-17.14, 5.16, 9.0], [-13.49, 0.01, 9.42], [-16.42, 2.94, 9.42], [-12.75, 2.2, 9.8], [-15.68, 0.75, 9.8], [-15.64, 3.69, 11.5], [-12.71, 5.15, 11.5], [-14.92, 0.0, 11.9], [-11.99, 2.95, 11.9], [-14.2, 2.2, 12.31], [-17.14, 0.74, 12.31], [-17.07, 3.69, 14.01], [-14.14, 5.15, 14.01], [-16.35, 0.0, 14.42], [-13.41, 2.95, 14.42], [-15.63, 2.2, 14.82], [-12.69, 0.74, 14.82], [-12.63, 3.69, 16.52], [-15.56, 5.15, 16.52], [-11.9, 0.0, 16.93], [-14.84, 2.95, 16.93], [-17.05, 2.2, 17.34], [-14.12, 0.74, 17.34], [-14.05, 3.69, 19.04], [-16.98, 5.15, 19.04], [-13.33, 0.0, 19.45], [-16.26, 2.95, 19.45], [-12.61, 2.2, 19.85], [-15.54, 0.74, 19.85], [-15.47, 3.69, 21.55], [-12.54, 5.15, 21.55], [-14.75, 0.0, 21.96], [-11.82, 2.95, 21.96], [-14.03, 2.2, 22.37], [-16.96, 0.74, 22.37], [-16.91, 3.7, 24.08], [-13.98, 5.14, 24.06], [-16.17, 0.01, 24.49], [-13.23, 2.96, 24.47], [-15.48, 2.22, 24.9], [-12.53, 0.75, 24.85], [-12.5, 3.71, 26.65], [-15.47, 5.13, 26.65], [-17.67, 0.01, 26.94], [-14.67, 2.9, 26.93], [-16.94, 2.24, 27.46], [-13.93, 0.77, 27.14], [-2.3, 4.32, 53.85], [-0.88, 1.33, 51.71], [-4.49, 4.34, 52.23], [-13.82, 1.18, 52.16], [-3.12, 4.21, 49.85], [-16.25, 4.25, 50.02], [-13.9, 1.25, 47.87], [-0.41, 4.35, 47.88], [-0.78, 1.23, 47.87], [-16.16, 4.16, 45.84], [-2.96, 4.16, 45.77], [-0.71, 1.25, 43.74], [-4.81, 4.35, 43.74], [-13.98, 1.23, 43.74], [-2.96, 4.16, 41.7], [-16.15, 4.16, 41.64], [-13.9, 1.25, 39.6], [-0.41, 4.35, 39.61], [-0.78, 1.23, 39.6], [-16.16, 4.16, 37.57], [-2.96, 4.16, 37.5], [-0.71, 1.25, 35.47], [-4.81, 4.35, 35.47], [-13.98, 1.23, 35.47], [-2.86, 4.54, 33.48], [-16.22, 3.96, 33.32], [-14.09, 0.79, 31.9], [-17.1, 2.71, 29.83], [-0.42, 5.29, 29.65], [-14.48, 3.59, 29.64], [-11.09, 4.32, 53.85], [-9.67, 1.33, 51.71], [-13.28, 4.34, 52.23], [-5.03, 1.18, 52.16], [-11.91, 4.21, 49.85], [-7.45, 4.25, 50.02], [-5.11, 1.25, 47.87], [-9.21, 4.35, 47.88], [-9.58, 1.23, 47.87], [-7.36, 4.16, 45.84], [-11.75, 4.16, 45.77], [-9.51, 1.25, 43.74], [-13.61, 4.35, 43.74], [-5.18, 1.23, 43.74], [-11.76, 4.16, 41.7], [-7.35, 4.16, 41.64], [-5.11, 1.25, 39.6], [-9.21, 4.35, 39.61], [-9.58, 1.23, 39.6], [-7.36, 4.16, 37.57], [-11.75, 4.16, 37.5], [-9.51, 1.25, 35.47], [-13.61, 4.35, 35.47], [-5.18, 1.23, 35.47], [-11.69, 4.18, 33.49], [-8.38, 3.18, 31.42], [-3.61, 2.03, 30.91], [-8.49, 4.48, 29.03], [-11.16, 5.42, 29.62], [-5.6, 5.18, 29.64]], "largest_force_eV_per_A": 0.033}, "notes_on_the_results": {"warnings": ["The slab of RuP₂ carries a field, by which its levels are put 0.13 eV lower at the interface than in its middle. The values are less sure for that.", "Alone, the slab of RuP₂ has states deep in its gap, as a face that isn't fully reconstructed does. Its bare levels, the dipole and the work may therefore be far from a real surface's, and so may the line-up where the crystals hardly bond.", "CsGeI₃'s bare levels, and so the dipole, are those of its partly filled plane, and may be far from a real surface's. So may the line-up, where the crystals hardly bond.", "The joined cell has next to no gap in r²SCAN, so the offsets depend on how the states there are filled.", "The joined cell has rearranged, moving an atom of I in CsGeI₃ by 2.9 Å, and another search could end elsewhere.", "The crystals have begun to react or mix, and the values include that. These atoms have lost at least half of their shortest bonds to their own crystal, and are bonded to the other: 1 I of CsGeI₃ (from Ge to Ru)."]}, "run_times": ["structure search with the learned potential PET-MAD and D3 (222 atoms): 515 s on 16 vCPUs (AMD EPYC).", "r²SCAN+rVV10 potentials and edges of a bulk crystal in our DFT code, 2 runs (5 to 6 atoms): 6 to 18 s each on 16 vCPUs (AMD EPYC).", "HSE06 band edges of a bulk crystal in our DFT code, 2 runs (5 to 6 atoms): 5 to 12 s each on 16 vCPUs (AMD EPYC).", "r²SCAN+rVV10 relaxation of a slab in our DFT code, 2 runs (222 atoms): 817 to 3,832 s each on 60 vCPUs (Intel Xeon).", "r²SCAN+rVV10 single point of a slab in our DFT code (222 atoms): 291 s on 60 vCPUs (Intel Xeon).", "r²SCAN+rVV10 relaxation of a slab in our DFT code, 2 runs (60 to 162 atoms): 208 to 640 s each on 16 vCPUs (Intel Xeon).", "r²SCAN+rVV10 single point of a slab in our DFT code, 2 runs (60 to 162 atoms): 75 to 279 s each on 16 vCPUs (Intel Xeon)."]}